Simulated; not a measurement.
{"material": "amorphous As₄₈Ge₉Se₄₃", "family": "chalcogenide glasses", "design": {"Ge": 9, "As": 48, "Sb": 0, "Si": 0, "Ga": 0, "chalcogens": {"Se": 100}}, "nominal_atomic_percent": {"As": 48, "Ge": 9, "Se": 43.0}, "method": "One small cell of this glass, which a learned potential quenched from the melt. r²SCAN-D3 in the DFT code relaxed the atoms without spin, in a cell whose volume the potential had set, and HSE06 was run on the result. A gap lies between a cell's highest filled and lowest empty levels at Γ. The gap without tail states leaves about four orbitals per hundred atoms out of each band. The formation energy is from the elements' crystals, with no correction. The quench is many orders of magnitude faster than any real melt's, and the glass has no hydrogen or pores, so a deposited film may be denser or lighter. This composition may crystallise or unmix when it is really melted. In tests r²SCAN-D3 lowered the potential's resting cells by 20 to 75 meV/atom, so the potential's structures are approximate.", "check_against_measurements": "None of these values has been checked against measurements.", "atoms_in_the_cell": {"As": 38, "Ge": 7, "Se": 34}, "shows_crystalline_order": false, "formation_energy_ev_per_atom": -0.018, "r2scan_gap_ev": 0.703, "r2scan_gap_without_tail_states_ev": 1.656, "hse06_gap_ev": 1.046, "hse06_gap_without_tail_states_ev": 2.112, "relaxation": {"converged": true, "steps": 17, "energy_change_ev": -1.774, "largest_force_left_ev_per_angstrom": 0.025}, "structure_from_the_learned_potential": {"cubic_cell_side_angstrom": 13.286, "positions_angstrom": {"As": [[8.267, 3.082, 12.108], [11.357, 3.36, 2.381], [1.496, 7.267, 7.811], [11.968, 2.542, 7.566], [3.94, 12.819, 8.693], [4.085, 12.329, 4.557], [6.075, 4.763, 9.265], [9.504, 8.173, 6.842], [6.426, 4.703, 11.746], [3.03, 5.283, 3.823], [0.715, 10.495, 12.266], [8.705, 3.993, 6.903], [4.708, 2.951, 11.975], [8.108, 12.721, 10.228], [11.676, 8.443, 8.069], [3.845, 3.748, 9.73], [1.196, 7.111, 0.109], [8.957, 11.514, 8.18], [12.089, 10.53, 0.612], [12.297, 4.963, 10.062], [5.408, 1.882, 6.86], [7.047, 0.928, 3.9], [7.184, 2.727, 8.421], [1.92, 1.187, 2.924], [12.389, 5.425, 3.361], [10.706, 8.71, 3.425], [6.221, 11.098, 10.668], [6.398, 6.718, 4.896], [8.913, 4.164, 2.493], [9.553, 11.828, 12.036], [7.736, 12.524, 0.314], [1.645, 4.923, 12.244], [10.243, 6.275, 10.614], [8.586, 11.698, 2.549], [1.119, 4.885, 7.172], [4.377, 5.586, 5.961], [11.997, 5.048, 7.558], [0.233, 8.191, 11.363]], "Ge": [[7.553, 4.513, 4.733], [0.852, 12.164, 8.596], [11.874, 12.958, 1.096], [0.902, 4.392, 4.76], [9.81, 4.931, 12.632], [4.057, 8.652, 3.1], [11.349, 10.89, 8.349]], "Se": [[12.626, 12.152, 6.787], [2.964, 5.857, 10.462], [10.725, 0.591, 12.498], [3.438, 4.139, 0.354], [3.724, 7.68, 7.007], [0.01, 8.432, 6.274], [4.455, 12.695, 11.049], [8.941, 6.184, 1.17], [11.202, 8.036, 11.974], [11.87, 4.017, 0.127], [12.784, 9.856, 2.806], [11.249, 2.787, 9.88], [9.98, 2.057, 6.261], [3.387, 8.019, 13.001], [1.962, 0.942, 8.824], [1.9, 12.123, 3.503], [5.771, 7.049, 2.602], [9.23, 9.539, 1.686], [2.702, 10.71, 8.404], [3.308, 9.86, 1.174], [5.643, 2.951, 4.535], [0.511, 1.076, 0.949], [9.822, 10.005, 5.289], [0.526, 2.022, 4.749], [7.667, 2.593, 1.132], [12.622, 11.59, 10.4], [10.7, 5.752, 4.944], [2.069, 7.475, 3.71], [5.009, 10.089, 4.739], [10.513, 13.152, 3.031], [6.706, 0.001, 6.135], [8.306, 9.273, 8.67], [6.593, 10.518, 12.993], [5.299, 13.152, 2.627]]}}, "structure_relaxed_by_dft": {"cubic_cell_side_angstrom": 13.286, "positions_angstrom": {"As": [[8.256, 3.163, 11.972], [11.227, 3.378, 2.373], [1.41, 7.154, 7.722], [11.87, 2.551, 7.58], [4.344, 13.081, 8.536], [3.853, 12.408, 4.692], [6.007, 4.784, 9.192], [9.599, 8.195, 6.692], [6.484, 4.877, 11.644], [2.997, 5.147, 3.82], [0.714, 10.461, 12.176], [8.549, 3.843, 7.007], [4.757, 3.137, 12.004], [8.492, 12.807, 10.121], [11.713, 8.229, 8.024], [3.765, 3.897, 9.788], [1.184, 7.206, 0.122], [9.282, 11.53, 8.133], [12.062, 10.563, 0.495], [12.242, 4.923, 10.076], [5.235, 1.692, 7.113], [6.955, 0.866, 3.915], [7.022, 2.631, 8.534], [1.932, 1.313, 2.913], [12.157, 5.469, 3.367], [10.721, 8.642, 3.252], [6.469, 11.38, 10.441], [6.282, 6.53, 5.193], [8.814, 4.224, 2.346], [9.656, 11.958, 12.107], [7.729, 12.539, 0.224], [1.691, 5.088, 12.185], [10.253, 6.328, 10.579], [8.632, 11.705, 2.468], [0.994, 4.777, 7.153], [4.271, 5.24, 6.0], [11.889, 5.07, 7.587], [0.228, 8.202, 11.303]], "Ge": [[7.585, 4.431, 4.736], [1.241, 11.882, 8.739], [12.016, 12.971, 1.074], [0.767, 4.416, 4.722], [9.829, 4.955, 12.57], [3.891, 8.679, 3.365], [11.544, 10.699, 8.545]], "Se": [[12.809, 12.074, 7.088], [3.07, 6.085, 10.484], [10.787, 0.739, 12.621], [3.39, 4.186, 0.372], [3.681, 7.364, 6.975], [13.23, 8.371, 6.195], [5.129, 0.074, 10.785], [8.835, 6.209, 1.058], [11.159, 8.149, 11.897], [11.852, 4.039, 0.143], [12.864, 9.707, 2.551], [11.178, 2.761, 9.908], [9.873, 1.962, 6.392], [3.419, 8.12, 13.142], [2.186, 0.778, 8.755], [1.768, 12.282, 3.502], [5.746, 7.204, 2.943], [9.208, 9.54, 1.629], [2.611, 10.133, 9.056], [3.351, 9.9, 1.391], [5.78, 2.954, 4.022], [0.566, 1.235, 0.952], [10.079, 10.015, 5.157], [0.575, 2.019, 4.779], [7.546, 2.709, 0.937], [12.738, 11.763, 10.511], [10.409, 5.608, 4.977], [1.981, 7.286, 3.658], [4.1, 10.105, 5.281], [10.629, 12.945, 3.035], [6.727, 0.039, 6.183], [8.223, 9.38, 8.287], [6.667, 10.537, 12.663], [5.236, 12.887, 2.773]]}}, "run_times": ["a learned potential's quench at 0.5 K/ps in LAMMPS, 4 melts to a run, 4 runs (400 atoms): 7,047 to 7,108 s each on 4 vCPUs (AMD EPYC).", "a learned potential's quench of 6 small cells in LAMMPS (79 atoms): 321 s on 4 vCPUs (AMD EPYC).", "r²SCAN-D3 relaxation, 6 runs (79 atoms): 188 to 416 s each on 16 vCPUs (AMD EPYC, Intel Xeon).", "r²SCAN-D3 single point, 6 runs (79 atoms): 10 to 18 s each on 16 vCPUs (AMD EPYC, Intel Xeon).", "HSE06 single point, 6 runs (79 atoms): 25 to 93 s each on 16 vCPUs (AMD EPYC)."]}